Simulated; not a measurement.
{"series": "Ideal strengths of bcc Fe", "what_changes": "the load", "about": "These values are gathered from the members' own records, and the series may have further members that aren't given here. A pair of members is compared in the methods that have both. The methods disagree on it if two put it in opposite orders, each by more than any stated margin, and it's otherwise too close to tell if one is within that margin. Signs are counted likewise. A percentage is null where the mean size is within the margin. Agreement between methods doesn't show that they're right.", "quantities": [{"quantity": "the peak stress, in GPa", "methods_and_checks": [{"for": ["tension along [1 0 0]", "tension along [1 1 0]", "tension along [1 1 1]"], "about": "The ideal strength is the first peak of the true stress against the engineering strain, along a path that keeps the cell's periodicity and the symmetry that the load leaves. It is an upper bound for a crystal with no defects, and real ones usually fail far below it. Each functional followed its own path in VASP 6.6.1 (a patched build). On the cases calculated so far, the main method missed its check against published measurements, most of them taken from abstracts or at second hand: the limit in tension should be at least the strength of the best whiskers, nanowires and sheets, and was 2.4 times that at the median of 31 axes. But it was over 10% below in 5, mostly fcc metals along [1 1 0], whose measurements are themselves doubtful. Over all, the order was right in 84% of the pairs whose measurements differ by over 30%."}, {"for": ["shear on (0 0 1) along [1 0 0]", "shear on (1 1 0) along [0 0 1]", "shear on (1 1 0) along [1 -1 0]", "shear on (1 1 0) along [1 -1 1]", "shear on (1 1 2) along [-1 -1 1]", "shear on (1 1 2) along [1 1 -1]", "shear on (1 2 3) along [-1 -1 1]", "shear on (1 2 3) along [1 1 -1]"], "about": "The ideal strength is the first peak of the true stress against the engineering strain, along a path that keeps the cell's periodicity and the symmetry that the load leaves. It is an upper bound for a crystal with no defects, and real ones usually fail far below it. Each functional followed its own path in VASP 6.6.1 (a patched build). On the cases calculated so far, the main method missed its check against published measurements, most of them taken from abstracts or at second hand: a crystal's lowest limit in shear differed from the stress at an indenter's first pop-in by 38% (1.9 GPa) at the median of 22 crystals, and was the higher in 12, and the order was right in 83% of the pairs whose measurements differ by over 30%."}], "members": [{"member": "tension along [1 0 0]", "note": "The functionals can differ widely in Fe. In tension along [1 0 0], PBEsol's peak is over 80% higher than r²SCAN's and RPBE's.", "PBEsol": 16.9, "r2SCAN": 8.95, "RPBE": 9.29}, {"member": "tension along [1 1 0]", "note": "In PBEsol the path becomes unstable at about 14.7% strain and 29.8 GPa, which is 78% of its highest stress, by a long elastic wave that runs along about (1, 0, 0) in x, y and z and moves the atoms along (0, 0, 1). Beyond that the crystal would leave this path. It may fail there, or turn into a less symmetric form that carries more, which wasn't followed. The functionals can differ widely in Fe. In tension along [1 0 0], PBEsol's peak is over 80% higher than r²SCAN's and RPBE's.", "PBEsol": 38.3, "r2SCAN": 36.4, "RPBE": 30.4}, {"member": "tension along [1 1 1]", "note": "In PBEsol the path becomes unstable at about 23.5% strain and 31.5 GPa, which is 96% of its highest stress, by a long elastic wave that runs along about (1, 0, 0) in x, y and z and moves the atoms along (0, -0.7, -0.7). Beyond that the crystal would leave this path. It may fail there, or turn into a less symmetric form that carries more, which wasn't followed. The functionals can differ widely in Fe. In tension along [1 0 0], PBEsol's peak is over 80% higher than r²SCAN's and RPBE's.", "PBEsol": 32.8, "r2SCAN": 24.9, "RPBE": 24.6}, {"member": "shear on (0 0 1) along [1 0 0]", "note": "The functionals can differ widely in Fe. In tension along [1 0 0], PBEsol's peak is over 80% higher than r²SCAN's and RPBE's.", "PBEsol": 18.9, "r2SCAN": 10.8, "RPBE": 12.7}, {"member": "shear on (1 1 0) along [0 0 1]", "note": "In PBEsol the path becomes unstable at about 22.6% strain and 19.0 GPa, which is 95% of its highest stress, by a long elastic wave that runs along about (-0.2, 0, 1) in x, y and z and moves the atoms along (0, 1, 0). Beyond that the crystal would leave this path. It may fail there, or turn into a less symmetric form that carries more, which wasn't followed. The functionals can differ widely in Fe. In tension along [1 0 0], PBEsol's peak is over 80% higher than r²SCAN's and RPBE's.", "PBEsol": 20.0, "r2SCAN": 15.0, "RPBE": 15.6}, {"member": "shear on (1 1 0) along [1 -1 0]", "note": "The functionals can differ widely in Fe. In tension along [1 0 0], PBEsol's peak is over 80% higher than r²SCAN's and RPBE's.", "PBEsol": 11.0, "r2SCAN": 6.48, "RPBE": 6.85}, {"member": "shear on (1 1 0) along [1 -1 1]", "note": "The functionals can differ widely in Fe. In tension along [1 0 0], PBEsol's peak is over 80% higher than r²SCAN's and RPBE's.", "PBEsol": 9.62, "r2SCAN": 5.44, "RPBE": 6.19}, {"member": "shear on (1 1 2) along [-1 -1 1]", "note": "The functionals can differ widely in Fe. In tension along [1 0 0], PBEsol's peak is over 80% higher than r²SCAN's and RPBE's.", "PBEsol": 8.84, "r2SCAN": 4.5, "RPBE": 5.28}, {"member": "shear on (1 1 2) along [1 1 -1]", "note": "In PBEsol the path becomes unstable at about 24.2% strain and 15.1 GPa, which is 87% of its highest stress, by a long elastic wave that runs along about (0, -1, 0) in x, y and z and moves the atoms along (0.9, 0, 0.3). Beyond that the crystal would leave this path. It may fail there, or turn into a less symmetric form that carries more, which wasn't followed. The functionals can differ widely in Fe. In tension along [1 0 0], PBEsol's peak is over 80% higher than r²SCAN's and RPBE's.", "PBEsol": 17.3, "r2SCAN": 12.7, "RPBE": 13.6}, {"member": "shear on (1 2 3) along [-1 -1 1]", "note": "The functionals can differ widely in Fe. In tension along [1 0 0], PBEsol's peak is over 80% higher than r²SCAN's and RPBE's.", "PBEsol": 8.92, "r2SCAN": 4.63, "RPBE": 5.4}, {"member": "shear on (1 2 3) along [1 1 -1]", "note": "The functionals can differ widely in Fe. In tension along [1 0 0], PBEsol's peak is over 80% higher than r²SCAN's and RPBE's.", "PBEsol": 11.7, "r2SCAN": 7.6, "RPBE": 8.49}], "agreement": {"margin": 0.2, "all methods": {"on_each_member's_sign": {"agree": 11, "disagree": 0}, "on_each_pair's_order": {"agree": 53, "disagree": 1, "too_close_to_tell": 1}}, "r2SCAN against PBEsol": {"on_each_member's_sign": {"agree": 11, "disagree": 0}, "on_each_pair's_order": {"agree": 53, "disagree": 1, "too_close_to_tell": 1}, "mean_difference": -5.17, "mean_absolute_difference_as_percent_of_the_mean_size": 29.3, "mean_absolute_difference_in_changes_between_members_as_percent_of_their_mean_size": 20.1}, "RPBE against PBEsol": {"on_each_member's_sign": {"agree": 11, "disagree": 0}, "on_each_pair's_order": {"agree": 53, "disagree": 1, "too_close_to_tell": 1}, "mean_difference": -5.08, "mean_absolute_difference_as_percent_of_the_mean_size": 28.8, "mean_absolute_difference_in_changes_between_members_as_percent_of_their_mean_size": 20.7}}}, {"quantity": "the strain at the peak, in per cent", "methods_and_checks": [{"for": ["tension along [1 0 0]", "tension along [1 1 0]", "tension along [1 1 1]"], "about": "The ideal strength is the first peak of the true stress against the engineering strain, along a path that keeps the cell's periodicity and the symmetry that the load leaves. It is an upper bound for a crystal with no defects, and real ones usually fail far below it. Each functional followed its own path in VASP 6.6.1 (a patched build). On the cases calculated so far, the main method missed its check against published measurements, most of them taken from abstracts or at second hand: the limit in tension should be at least the strength of the best whiskers, nanowires and sheets, and was 2.4 times that at the median of 31 axes. But it was over 10% below in 5, mostly fcc metals along [1 1 0], whose measurements are themselves doubtful. Over all, the order was right in 84% of the pairs whose measurements differ by over 30%."}, {"for": ["shear on (0 0 1) along [1 0 0]", "shear on (1 1 0) along [0 0 1]", "shear on (1 1 0) along [1 -1 0]", "shear on (1 1 0) along [1 -1 1]", "shear on (1 1 2) along [-1 -1 1]", "shear on (1 1 2) along [1 1 -1]", "shear on (1 2 3) along [-1 -1 1]", "shear on (1 2 3) along [1 1 -1]"], "about": "The ideal strength is the first peak of the true stress against the engineering strain, along a path that keeps the cell's periodicity and the symmetry that the load leaves. It is an upper bound for a crystal with no defects, and real ones usually fail far below it. Each functional followed its own path in VASP 6.6.1 (a patched build). On the cases calculated so far, the main method missed its check against published measurements, most of them taken from abstracts or at second hand: a crystal's lowest limit in shear differed from the stress at an indenter's first pop-in by 38% (1.9 GPa) at the median of 22 crystals, and was the higher in 12, and the order was right in 83% of the pairs whose measurements differ by over 30%."}], "members": [{"member": "tension along [1 0 0]", "note": "The functionals can differ widely in Fe. In tension along [1 0 0], PBEsol's peak is over 80% higher than r²SCAN's and RPBE's.", "PBEsol": 18.6, "r2SCAN": 15.0, "RPBE": 17.5}, {"member": "tension along [1 1 0]", "note": "In PBEsol the path becomes unstable at about 14.7% strain and 29.8 GPa, which is 78% of its highest stress, by a long elastic wave that runs along about (1, 0, 0) in x, y and z and moves the atoms along (0, 0, 1). Beyond that the crystal would leave this path. It may fail there, or turn into a less symmetric form that carries more, which wasn't followed. The functionals can differ widely in Fe. In tension along [1 0 0], PBEsol's peak is over 80% higher than r²SCAN's and RPBE's.", "PBEsol": 32.5, "r2SCAN": 32.5, "RPBE": 32.5}, {"member": "tension along [1 1 1]", "note": "In PBEsol the path becomes unstable at about 23.5% strain and 31.5 GPa, which is 96% of its highest stress, by a long elastic wave that runs along about (1, 0, 0) in x, y and z and moves the atoms along (0, -0.7, -0.7). Beyond that the crystal would leave this path. It may fail there, or turn into a less symmetric form that carries more, which wasn't followed. The functionals can differ widely in Fe. In tension along [1 0 0], PBEsol's peak is over 80% higher than r²SCAN's and RPBE's.", "PBEsol": 30.0, "r2SCAN": 30.0, "RPBE": 27.5}, {"member": "shear on (0 0 1) along [1 0 0]", "note": "The functionals can differ widely in Fe. In tension along [1 0 0], PBEsol's peak is over 80% higher than r²SCAN's and RPBE's.", "PBEsol": 18.4, "r2SCAN": 14.0, "RPBE": 16.3}, {"member": "shear on (1 1 0) along [0 0 1]", "note": "In PBEsol the path becomes unstable at about 22.6% strain and 19.0 GPa, which is 95% of its highest stress, by a long elastic wave that runs along about (-0.2, 0, 1) in x, y and z and moves the atoms along (0, 1, 0). Beyond that the crystal would leave this path. It may fail there, or turn into a less symmetric form that carries more, which wasn't followed. The functionals can differ widely in Fe. In tension along [1 0 0], PBEsol's peak is over 80% higher than r²SCAN's and RPBE's.", "PBEsol": 28.0, "r2SCAN": 22.7, "RPBE": 28.0}, {"member": "shear on (1 1 0) along [1 -1 0]", "note": "The functionals can differ widely in Fe. In tension along [1 0 0], PBEsol's peak is over 80% higher than r²SCAN's and RPBE's.", "PBEsol": 21.0, "r2SCAN": 24.5, "RPBE": 15.8}, {"member": "shear on (1 1 0) along [1 -1 1]", "note": "The functionals can differ widely in Fe. In tension along [1 0 0], PBEsol's peak is over 80% higher than r²SCAN's and RPBE's.", "PBEsol": 17.5, "r2SCAN": 17.5, "RPBE": 17.5}, {"member": "shear on (1 1 2) along [-1 -1 1]", "note": "The functionals can differ widely in Fe. In tension along [1 0 0], PBEsol's peak is over 80% higher than r²SCAN's and RPBE's.", "PBEsol": 19.0, "r2SCAN": 18.9, "RPBE": 14.0}, {"member": "shear on (1 1 2) along [1 1 -1]", "note": "In PBEsol the path becomes unstable at about 24.2% strain and 15.1 GPa, which is 87% of its highest stress, by a long elastic wave that runs along about (0, -1, 0) in x, y and z and moves the atoms along (0.9, 0, 0.3). Beyond that the crystal would leave this path. It may fail there, or turn into a less symmetric form that carries more, which wasn't followed. The functionals can differ widely in Fe. In tension along [1 0 0], PBEsol's peak is over 80% higher than r²SCAN's and RPBE's.", "PBEsol": 35.0, "r2SCAN": 35.0, "RPBE": 35.0}, {"member": "shear on (1 2 3) along [-1 -1 1]", "note": "The functionals can differ widely in Fe. In tension along [1 0 0], PBEsol's peak is over 80% higher than r²SCAN's and RPBE's.", "PBEsol": 18.7, "r2SCAN": 18.8, "RPBE": 14.0}, {"member": "shear on (1 2 3) along [1 1 -1]", "note": "The functionals can differ widely in Fe. In tension along [1 0 0], PBEsol's peak is over 80% higher than r²SCAN's and RPBE's.", "PBEsol": 19.5, "r2SCAN": 17.5, "RPBE": 19.2}], "agreement": {"margin": 2.0, "all methods": {"on_each_member's_sign": {"agree": 11, "disagree": 0}, "on_each_pair's_order": {"agree": 32, "disagree": 5, "too_close_to_tell": 18}}, "r2SCAN against PBEsol": {"on_each_member's_sign": {"agree": 11, "disagree": 0}, "on_each_pair's_order": {"agree": 36, "disagree": 0, "too_close_to_tell": 19}, "mean_difference": -1.07, "mean_absolute_difference_as_percent_of_the_mean_size": 7.4, "mean_absolute_difference_in_changes_between_members_as_percent_of_their_mean_size": 38.7}, "RPBE against PBEsol": {"on_each_member's_sign": {"agree": 11, "disagree": 0}, "on_each_pair's_order": {"agree": 33, "disagree": 0, "too_close_to_tell": 22}, "mean_difference": -1.9, "mean_absolute_difference_as_percent_of_the_mean_size": 8.1, "mean_absolute_difference_in_changes_between_members_as_percent_of_their_mean_size": 33.7}}}]}